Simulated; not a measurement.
{"series": "The (10-10) films of MoP (WC type) whose faces are the two unlike sides of one cut, with the upper ending in P, with F on the upper face", "what_changes": "the thickness", "about": "These values are gathered from the members' own records, and the series may have further members that aren't given here. A pair of members is compared in the methods that have both. The methods disagree on it if two put it in opposite orders, each by more than any stated margin, and it's otherwise too close to tell if one is within that margin. Signs are counted likewise. A percentage is null where the mean size is within the margin. Agreement between methods doesn't show that they're right.", "quantities": [{"quantity": "the ballistic conductance per area along [0001], in 1/(fΩ m²)", "methods_and_checks": ["Plane-wave DFT in VASP, for perfect, free-standing cuts through the crystal, relaxed in r²SCAN, and scaled to each other method's lattice. The cover has one atom in each repeat of the bare film, or 9.7 per nm². It's perfectly ordered, so it changes the bands but scatters nothing. Its atoms lie 3.2 Å apart, in rows that are 3.2 Å apart and run at 0° to [0001] and 90° to [1-210]. PBEsol+SOC has spin–orbit coupling. Sizes are nominal. The ballistic conductance counts the open channels at 300 K, and isn't a resistivity. It hasn't been checked against measurements."], "members": [{"member": "0.84 nm, of Mo3FP3", "r²SCAN": 0.724, "PBEsol": 0.786, "RPBE": 0.744, "PBEsol+SOC": 0.782}, {"member": "1.12 nm, of Mo4FP4", "r²SCAN": 0.497, "PBEsol": 0.531, "RPBE": 0.515, "PBEsol+SOC": 0.525}], "agreement": {"margin": 0.02, "all methods": {"on_each_member's_sign": {"agree": 2, "disagree": 0}, "on_each_pair's_order": {"agree": 1, "disagree": 0}}, "PBEsol against r²SCAN": {"on_each_member's_sign": {"agree": 2, "disagree": 0}, "on_each_pair's_order": {"agree": 1, "disagree": 0}, "mean_difference": 0.048, "mean_absolute_difference_as_percent_of_the_mean_size": 7.9, "mean_absolute_difference_in_changes_between_members_as_percent_of_their_mean_size": 12.3}, "RPBE against r²SCAN": {"on_each_member's_sign": {"agree": 2, "disagree": 0}, "on_each_pair's_order": {"agree": 1, "disagree": 0}, "mean_difference": 0.019, "mean_absolute_difference_as_percent_of_the_mean_size": 3.1, "mean_absolute_difference_in_changes_between_members_as_percent_of_their_mean_size": 0.9}, "PBEsol+SOC against r²SCAN": {"on_each_member's_sign": {"agree": 2, "disagree": 0}, "on_each_pair's_order": {"agree": 1, "disagree": 0}, "mean_difference": 0.043, "mean_absolute_difference_as_percent_of_the_mean_size": 7.0, "mean_absolute_difference_in_changes_between_members_as_percent_of_their_mean_size": 13.2}}}, {"quantity": "the ballistic conductance per area along [1-210], in 1/(fΩ m²)", "methods_and_checks": ["Plane-wave DFT in VASP, for perfect, free-standing cuts through the crystal, relaxed in r²SCAN, and scaled to each other method's lattice. The cover has one atom in each repeat of the bare film, or 9.7 per nm². It's perfectly ordered, so it changes the bands but scatters nothing. Its atoms lie 3.2 Å apart, in rows that are 3.2 Å apart and run at 0° to [0001] and 90° to [1-210]. PBEsol+SOC has spin–orbit coupling. Sizes are nominal. The ballistic conductance counts the open channels at 300 K, and isn't a resistivity. It hasn't been checked against measurements."], "members": [{"member": "0.84 nm, of Mo3FP3", "r²SCAN": 0.668, "PBEsol": 0.713, "RPBE": 0.684, "PBEsol+SOC": 0.71}, {"member": "1.12 nm, of Mo4FP4", "r²SCAN": 0.518, "PBEsol": 0.541, "RPBE": 0.524, "PBEsol+SOC": 0.538}], "agreement": {"margin": 0.02, "all methods": {"on_each_member's_sign": {"agree": 2, "disagree": 0}, "on_each_pair's_order": {"agree": 1, "disagree": 0}}, "PBEsol against r²SCAN": {"on_each_member's_sign": {"agree": 2, "disagree": 0}, "on_each_pair's_order": {"agree": 1, "disagree": 0}, "mean_difference": 0.034, "mean_absolute_difference_as_percent_of_the_mean_size": 5.7, "mean_absolute_difference_in_changes_between_members_as_percent_of_their_mean_size": 14.7}, "RPBE against r²SCAN": {"on_each_member's_sign": {"agree": 2, "disagree": 0}, "on_each_pair's_order": {"agree": 1, "disagree": 0}, "mean_difference": 0.011, "mean_absolute_difference_as_percent_of_the_mean_size": 1.9, "mean_absolute_difference_in_changes_between_members_as_percent_of_their_mean_size": 6.7}, "PBEsol+SOC against r²SCAN": {"on_each_member's_sign": {"agree": 2, "disagree": 0}, "on_each_pair's_order": {"agree": 1, "disagree": 0}, "mean_difference": 0.031, "mean_absolute_difference_as_percent_of_the_mean_size": 5.2, "mean_absolute_difference_in_changes_between_members_as_percent_of_their_mean_size": 14.7}}}, {"quantity": "the adsorption energy over half a molecule, in eV", "methods_and_checks": ["Plane-wave DFT in VASP, for perfect, free-standing cuts through the crystal, relaxed in r²SCAN, and scaled to each other method's lattice. The cover has one atom in each repeat of the bare film, or 9.7 per nm². It's perfectly ordered, so it changes the bands but scatters nothing. Its atoms lie 3.2 Å apart, in rows that are 3.2 Å apart and run at 0° to [0001] and 90° to [1-210]. PBEsol+SOC has spin–orbit coupling. Sizes are nominal. The ballistic conductance counts the open channels at 300 K, and isn't a resistivity. It hasn't been checked against measurements."], "members": [{"member": "0.84 nm, of Mo3FP3", "r²SCAN": -3.36, "PBEsol": -3.3, "RPBE": -2.99}, {"member": "1.12 nm, of Mo4FP4", "r²SCAN": -3.32, "PBEsol": -3.27, "RPBE": -2.97}], "agreement": {"margin": 0.03, "all methods": {"on_each_member's_sign": {"agree": 2, "disagree": 0}, "on_each_pair's_order": {"agree": 0, "disagree": 0, "too_close_to_tell": 1}}, "PBEsol against r²SCAN": {"on_each_member's_sign": {"agree": 2, "disagree": 0}, "on_each_pair's_order": {"agree": 0, "disagree": 0, "too_close_to_tell": 1}, "mean_difference": 0.055, "mean_absolute_difference_as_percent_of_the_mean_size": 1.6, "mean_absolute_difference_in_changes_between_members_as_percent_of_their_mean_size": 25.0}, "RPBE against r²SCAN": {"on_each_member's_sign": {"agree": 2, "disagree": 0}, "on_each_pair's_order": {"agree": 0, "disagree": 0, "too_close_to_tell": 1}, "mean_difference": 0.36, "mean_absolute_difference_as_percent_of_the_mean_size": 10.8, "mean_absolute_difference_in_changes_between_members_as_percent_of_their_mean_size": 50.0}}}]}